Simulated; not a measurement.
{"series": "Single impacts of Xe at 25 eV on bare Si(100), with buckled dimers (p(2×2)), along the normal", "what_changes": "the aim", "about": "These values are gathered from the members' own records, and the series may have further members that aren't given here. A pair of members is compared in the methods that have both. The methods disagree on it if two put it in opposite orders, each by more than any stated margin, and it's otherwise too close to tell if one is within that margin. Signs are counted likewise. A percentage is null where the mean size is within the margin. Agreement between methods doesn't show that they're right.", "quantities": [{"quantity": "the share of its energy that the projectile takes away, in %", "methods_and_checks": ["Each value is from one trajectory of a neutral atom into a slab at rest, by Born–Oppenheimer dynamics in VASP in the functional that is named. It hasn't been checked against measurements. The periodic cells are small, which can change what leaves and the damage. Such cells were tested against much larger ones with Ar, on a learned potential. Where either cell lost an atom off its top, both lost as many in about 70%. The counts of broken bonds differed by 28% of their mean. Bonds are judged by distance."], "members": [{"member": "a point 0.1 Å from the highest Si atom", "note": "In r²SCAN: The Xe is reflected, and keeps 3.41 eV (13.7% of its energy). Nothing else leaves within 593 fs. Once relaxed, atoms of the slab that have moved by over 1 Å: 3 Si (the deepest began 4.3 Å beneath the host's top), of which 1 took a like atom's place. The furthest move is 4.67 Å. Bonds between its remaining atoms that are broken: 5 Si–Si. New ones: 11 Si–Si (2.35 to 2.70 Å). Its own record lists a doubt.", "r²SCAN": 13.7, "PBEsol": 5.9, "RPBE": 17.6}, {"member": "point 1 of an evenly scattered sequence", "note": "In r²SCAN: The Xe is reflected, and keeps 2.09 eV (8.4% of its energy). Nothing else leaves within 802 fs. Once relaxed, atoms of the slab that have moved by over 1 Å: 4 Si (the deepest began 5.6 Å beneath the host's top). The furthest move is 2.01 Å. Bonds between its remaining atoms that are broken: 4 Si–Si. New ones: 5 Si–Si (2.31 to 2.53 Å). Its own record lists a doubt.", "r²SCAN": 8.4}]}, {"quantity": "the projectile's greatest depth beneath the host's highest atom, in Å", "methods_and_checks": ["Each value is from one trajectory of a neutral atom into a slab at rest, by Born–Oppenheimer dynamics in VASP in the functional that is named. It hasn't been checked against measurements."], "members": [{"member": "a point 0.1 Å from the highest Si atom", "note": "Its own record lists a doubt.", "r²SCAN": 2.11, "PBEsol": 2.24, "RPBE": 2.22}, {"member": "point 1 of an evenly scattered sequence", "note": "Its own record lists a doubt.", "r²SCAN": 2.75}]}, {"quantity": "the greatest kinetic energy of any of the slab's atoms, in eV", "methods_and_checks": ["Each value is from one trajectory of a neutral atom into a slab at rest, by Born–Oppenheimer dynamics in VASP in the functional that is named. It hasn't been checked against measurements."], "members": [{"member": "a point 0.1 Å from the highest Si atom", "note": "Its own record lists a doubt.", "r²SCAN": 9.44, "PBEsol": 10.11, "RPBE": 9.28}, {"member": "point 1 of an evenly scattered sequence", "note": "Its own record lists a doubt.", "r²SCAN": 2.71}]}, {"quantity": "the potential energy at the step with the greatest force on the projectile, in eV", "methods_and_checks": ["Single points in VASP on structures from one r²SCAN trajectory for each member, counted from the slab at rest and the projectile far away. All the methods share those structures, and what an impact leaves is partly chance, so their agreement doesn't make a jump between members a trend. No such energy has been checked against a measurement."], "members": [{"member": "a point 0.1 Å from the highest Si atom", "note": "Its own record lists a doubt.", "r²SCAN": 4.21, "r²SCAN+rVV10": 4.02, "PBEsol": 3.67, "RPBE": 4.64}, {"member": "point 1 of an evenly scattered sequence", "note": "Its own record lists a doubt.", "r²SCAN": 6.42, "r²SCAN+rVV10": 6.14, "PBEsol": 5.47, "RPBE": 6.84}], "agreement": {"margin": 0.2, "all methods": {"on_each_member's_sign": {"agree": 2, "disagree": 0}, "on_each_pair's_order": {"agree": 1, "disagree": 0}}, "r²SCAN+rVV10 against r²SCAN": {"on_each_member's_sign": {"agree": 2, "disagree": 0}, "on_each_pair's_order": {"agree": 1, "disagree": 0}, "mean_difference": -0.235, "mean_absolute_difference_as_percent_of_the_mean_size": 4.4, "mean_absolute_difference_in_changes_between_members_as_percent_of_their_mean_size": 4.1}, "PBEsol against r²SCAN": {"on_each_member's_sign": {"agree": 2, "disagree": 0}, "on_each_pair's_order": {"agree": 1, "disagree": 0}, "mean_difference": -0.745, "mean_absolute_difference_as_percent_of_the_mean_size": 14.0, "mean_absolute_difference_in_changes_between_members_as_percent_of_their_mean_size": 18.6}, "RPBE against r²SCAN": {"on_each_member's_sign": {"agree": 2, "disagree": 0}, "on_each_pair's_order": {"agree": 1, "disagree": 0}, "mean_difference": 0.425, "mean_absolute_difference_as_percent_of_the_mean_size": 8.0, "mean_absolute_difference_in_changes_between_members_as_percent_of_their_mean_size": 0.5}}}, {"quantity": "the lasting energy of the relaxed slab and of all that left it, in eV", "methods_and_checks": ["Single points in VASP on structures from one r²SCAN trajectory for each member, counted from the slab at rest and the projectile far away. All the methods share those structures, and what an impact leaves is partly chance, so their agreement doesn't make a jump between members a trend. No such energy has been checked against a measurement. The periodic cells are small, which can change what leaves and the damage. Such cells were tested against much larger ones with Ar, on a learned potential. Where either cell lost an atom off its top, both lost as many in about 70%. The counts of broken bonds differed by 28% of their mean. Bonds are judged by distance."], "members": [{"member": "a point 0.1 Å from the highest Si atom", "note": "One k-point couples the damage to its periodic images, so each method's value includes +1.35 eV, by which a shifted 2×2 mesh changes r²SCAN's on the same structures. Its own record lists a doubt.", "r²SCAN": 6.15, "r²SCAN+rVV10": 6.01, "PBEsol": 4.31, "RPBE": 5.59}, {"member": "point 1 of an evenly scattered sequence", "note": "One k-point couples the damage to its periodic images, so each method's value includes +0.98 eV, by which a shifted 2×2 mesh changes r²SCAN's on the same structures. Its own record lists a doubt.", "r²SCAN": 5.18, "r²SCAN+rVV10": 5.19, "PBEsol": 4.33, "RPBE": 4.88}], "agreement": {"margin": 0.3, "all methods": {"on_each_member's_sign": {"agree": 2, "disagree": 0}, "on_each_pair's_order": {"agree": 0, "disagree": 0, "too_close_to_tell": 1}}, "r²SCAN+rVV10 against r²SCAN": {"on_each_member's_sign": {"agree": 2, "disagree": 0}, "on_each_pair's_order": {"agree": 1, "disagree": 0}, "mean_difference": -0.065, "mean_absolute_difference_as_percent_of_the_mean_size": 1.3, "mean_absolute_difference_in_changes_between_members_as_percent_of_their_mean_size": 15.5}, "PBEsol against r²SCAN": {"on_each_member's_sign": {"agree": 2, "disagree": 0}, "on_each_pair's_order": {"agree": 0, "disagree": 0, "too_close_to_tell": 1}, "mean_difference": -1.35, "mean_absolute_difference_as_percent_of_the_mean_size": 23.7, "mean_absolute_difference_in_changes_between_members_as_percent_of_their_mean_size": 102.1}, "RPBE against r²SCAN": {"on_each_member's_sign": {"agree": 2, "disagree": 0}, "on_each_pair's_order": {"agree": 1, "disagree": 0}, "mean_difference": -0.43, "mean_absolute_difference_as_percent_of_the_mean_size": 7.6, "mean_absolute_difference_in_changes_between_members_as_percent_of_their_mean_size": 26.8}}}]}